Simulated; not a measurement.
{"series": "Pairs of As on a site of C with a defect on a site of C in diamond, at the charge -1", "what_changes": "the partner", "about": "These values are gathered from the members' own records, and the series may have further members that aren't given here. A pair of members is compared in the methods that have both. The methods disagree on it if two put it in opposite orders, each by more than any stated margin, and it's otherwise too close to tell if one is within that margin. Signs are counted likewise. A percentage is null where the mean size is within the margin. Agreement between methods doesn't show that they're right.", "quantities": [{"quantity": "the relaxation volume with the Fermi level tied to the valence band's edge, in Å³", "methods_and_checks": ["Plane-wave PAW DFT, from supercells' stresses, with each method on its own lattice. Against measurements, and as a share of their mean size, HSE06 missed the volumes of 12 dopants in Si, Ge, GaAs and diamond by 20% on average, the pressure shifts of 16 levels in Si, Ge, GaAs and InP by 19%, and the traceless dipoles of 6 defects in Si and diamond by 26%, with every clear sign right. Most of those levels' shifts are largely the band's own. No other host was checked, and so no oxide or nitride."], "members": [{"member": "Be on a site of C", "HSE06": 13.8, "DD-r²SCAN": 13.9, "r²SCAN": 14.1}, {"member": "Mg on a site of C", "HSE06": 19.7, "DD-r²SCAN": 19.8, "r²SCAN": 20.2}, {"member": "a vacancy of C", "HSE06": 4.9, "DD-r²SCAN": 4.9, "r²SCAN": 5.1}], "agreement": {"margin": 0.7, "all methods": {"on_each_member's_sign": {"agree": 3, "disagree": 0}, "on_each_pair's_order": {"agree": 3, "disagree": 0}}, "DD-r²SCAN against HSE06": {"on_each_member's_sign": {"agree": 3, "disagree": 0}, "on_each_pair's_order": {"agree": 3, "disagree": 0}, "mean_difference": 0.0667, "mean_absolute_difference_as_percent_of_the_mean_size": 0.5, "mean_absolute_difference_in_changes_between_members_as_percent_of_their_mean_size": 0.7}, "r²SCAN against HSE06": {"on_each_member's_sign": {"agree": 3, "disagree": 0}, "on_each_pair's_order": {"agree": 3, "disagree": 0}, "mean_difference": 0.333, "mean_absolute_difference_as_percent_of_the_mean_size": 2.6, "mean_absolute_difference_in_changes_between_members_as_percent_of_their_mean_size": 2.0}}}]}